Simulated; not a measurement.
{"formula": "Rb2GaTe3O12", "space_group": "R-3m", "property": "magnetocrystalline anisotropy and orbital moments", "method": {"name": "r²SCAN with spin–orbit coupling, by second variation with a local stand-in for r²SCAN's exchange–correlation kernel in the spins' response", "program": "dft", "known_error": "On 20 ferromagnetic metals in our tests, given their measured structures and orders, it had the measured easy direction for 15 and the anisotropy constant within a factor of two for 10, but another order can reverse its sign."}, "notes": ["These values belong to the calculated collinear order, which may well not be the real one, and another order would have others.", "The finest k-mesh has 1,400 points, with 145 empty bands and a smearing of 0.1 eV.", "An element's sites are numbered as they come in the structure.", "The remaining notes are on the crystal's structure and ground state.", "Without a U, r²SCAN can turn an insulating oxide or halide with moments into a metal.", "r²SCAN can give a metal moments that are too large, or that the real one lacks, and can choose the wrong order."], "structure": {"cell": {"a": 7.223, "c": 17.12}, "sites": [["Rb", "6c", 0, 0, 0.371], ["Ga", "3a", 0, 0, 0], ["Te", "9d", 0.5, 0, 0.5], ["O", "18h", 0.1331, 0.8669, 0.9396], ["O", "18h", 0.1314, 0.8686, 0.191]], "relaxed_in": "r²SCAN", "starting_structure": "a guess, made by putting other elements into another crystal's structure, and relaxing or resizing it with learned potentials"}, "values": {"anisotropy_constant_MJ_per_m3": null}, "ground_state": {"method": "r²SCAN", "program": "dft", "energy_above_hull_meV_per_atom": 11, "magnetic_order": "ferromagnetic"}, "notes_on_the_results": {"notes": ["None of the figures below is given as a value, since it is an oxide or a halide that comes out as a metal, which is often false and then spoils the anisotropy.", "Spin–orbit coupling is added to the collinear state by second variation. In r²SCAN the spin moments within atomic spheres are O1 0.12, O2 0.04 μB.", "The easy axis comes out as c. Spins at right angles to it, along a, cost 0.0010 meV per magnetic atom more, so K = 0.0036 MJ/m³, to within about 0.0001 from the k-points and their smearing.", "Orbital moments within atomic spheres are all under 0.002 μB.", "The remaining notes are on the crystal's structure and ground state.", "The ground state's Fermi level lies about 0.2 eV below a gap of about 1.7 eV, with 1 hole between them for every 18 atoms."]}, "run_times": {"this_property": ["r²SCAN single point with force-theorem magnetic anisotropy, 2 runs (18 atoms, 175 k-points, spin-polarised): 56 s and 4.0 min (1,400-point k-mesh for the non-self-consistent bands) on 16 vCPUs (Intel Xeon).", "pymatgen, Ewald sums of magnetic dipoles: 1 s on 4 vCPUs (AMD EPYC).", "Together these used 78 vCPU-minutes."]}}